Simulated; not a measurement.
{"property": "energy of slip along a plane", "host": "Si", "host_structure": "diamond-cubic", "slip": "slip by 1/6[1 1 -2] on (1 1 1), in the glide set", "condition": "−3% of normal strain", "series": ["The slip by 1/6[1 1 -2] on (1 1 1), in the glide set in diamond-cubic Si, by normal strain"], "definition": "It's the generalised stacking-fault energy: the excess over the perfect crystal, for each unit of area, as the crystal above a plane slips on that below. Its highest value is the unstable fault energy, and isn't a dislocation's Peierls barrier. On the straight path the atoms and the cell relax only along the normal. No atom relaxes along the vector, and the plane keeps its smallest cell, so a lower route may exist. The strain lies along the normal, with the plane's lattice held. Every functional's energy is at r²SCAN's constant normal stress, and counts the work done against that, which is most of the strain's effect, so their agreement on it says little.", "method": "r²SCAN, with plane waves and PAW, in a leaning periodic cell of 14 atoms with no vacuum, and one slip plane in its 21 Å. The learned potential PET-MAD mapped 99 shifts, up to 0.8 Å to either side of the straight path, in the unstrained neutral crystal. It found no route over 4% lower, and r²SCAN's top fell by under 2% when it was shaken and freed sideways. The plane waves faded out smoothly about a cutoff of 300 eV, with Gaussian smearing of 0.05 eV, and energies are taken to zero width. It was relaxed on 7×7×1 (generalised) k-points, and its energy is on 12×12×1 (generalised). The DFT code's search for lower electronic states ran on each final structure, and included magnetic ones. HSE06, PBEsol and LDA repeated the highest points and the end as single points on r²SCAN's structures, at 300, 300 and 300 eV. The structures were scaled by 0.998 for PBEsol and 0.992 for LDA, which brings the pure host to that functional's own volume. HSE06 took the coarser mesh, and its energies add r²SCAN's change from that to the finer one. There is no spin–orbit coupling, and no vibration or temperature. Neighbours are listed out to 2.88 Å, or to 1.22 times the nearest one's distance if that is more.", "known_errors": "The energy of slip hasn't been checked against measurements. Cells half as long again moved six curves' tops by 0.3% on average. A search on a wider grid, with about four times the points, found no lower unbroken path for any of 20 curves drawn at random. The effect of strain or of carriers hasn't been checked against measurements.", "geometry_r2SCAN": {"vector_in_the_printed_cells_ang": [1.925, 1.111, 0.0], "its_length_ang": 2.223, "gap_between_the_atomic_planes_ang": 0.735}, "straight_path": {"highest_energy_mJ_per_m2": {"r2SCAN": 2063, "HSE06": 2147, "PBEsol": 1904, "LDA": 1929}, "agreement": "The methods agree on the sign. They span 243, or 12% of their mean size.", "its_share_of_the_vector": 0.5, "steepest_slope_r2SCAN_GPa": 30.8, "curve_r2SCAN": {"share_of_the_vector": [0.1, 0.2, 0.3, 0.4, 0.5, 0.6, 0.7, 0.8, 0.9, 1.0], "energy_mJ_per_m2": [332, 993, 1571, 1933, 2063, 1943, 1597, 1042, 413, 86.5], "restoring_stress_GPa": [26.51, 29.42, 21.7, 11.09, 0.37, -10.71, -20.7, -27.86, -25.8, 0.0], "expansion_along_the_normal_ang": [0.04, 0.11, 0.17, 0.22, 0.24, 0.23, 0.18, 0.14, 0.09, 0.06], "gap_on_the_mesh_eV": [0.26, 0.0, 0.0, 0.0, 0.0, 0.0, 0.0, 0.0, 0.07, 0.73], "shortest_distance_across_the_plane_ang": ["Si–Si 2.26", "Si–Si 2.22", "Si–Si 2.22", "Si–Si 2.21", "Si–Si 2.21", "Si–Si 2.21", "Si–Si 2.22", "Si–Si 2.23", "Si–Si 2.26", "Si–Si 2.35"]}, "at_the_highest_point_r2SCAN": {"on_the_coarser_mesh_mJ_per_m2": 2104, "nearest_inequivalent_atoms": [{"element": "Si", "height_ang": -3.54, "neighbours_ang": "1 Si at 2.314, 3 Si at 2.335"}, {"element": "Si", "height_ang": -2.83, "neighbours_ang": "1 Si at 2.285, 3 Si at 2.335"}, {"element": "Si", "height_ang": -0.54, "neighbours_ang": "2 Si at 2.210, 1 Si at 2.285"}], "cell_ang": [[3.85, 0.0, 0.0], [1.925, 3.334, 0.0], [-0.962, 1.667, 21.578]], "atoms_ang": ["Si 1.925 1.111 0.229", "Si 1.925 1.111 2.543", "Si 3.850 2.223 3.272", "Si 3.850 2.223 5.586", "Si 1.925 3.334 6.303", "Si 1.925 3.334 8.588", "Si 2.887 1.667 9.673", "Si 2.887 1.667 11.959", "Si 0.962 2.778 12.675", "Si 0.962 2.778 14.989", "Si 2.887 3.890 15.718", "Si 2.887 3.890 18.032", "Si 2.887 1.667 18.763", "Si 2.887 1.667 21.077"]}}, "energy_at_the_straight_path's_end_mJ_per_m2": {"r2SCAN": 86.5, "HSE06": 77.0, "PBEsol": 62.4, "LDA": 64.7}, "perfect_crystal_r2SCAN": {"space_group": "Fd-3m (227)", "unstrained_cell_to_which_the_indices_refer": {"a_ang": 5.444, "b_ang": 5.444, "c_ang": 5.444, "alpha": 90.0, "beta": 90.0, "gamma": 90.0}, "bulk_modulus_at_fixed_shape_and_sites_GPa": 97, "unstrained_gap_eV": 0.77, "stress_xx_yy_zz_GPa_tension_positive": [-1.4, -1.4, -6.5], "atoms": [{"element": "Si", "neighbours_ang": "1 Si at 2.314, 3 Si at 2.341", "bader_charge_e": 0.0}]}, "run_times": ["r²SCAN relaxation of the perfect crystal, in the DFT code (2 atoms): 6 s on 8 vCPUs (AMD EPYC).", "a search of paths of slip on the learned potential PET-MAD (8 atoms): 19 s on 16 vCPUs (AMD EPYC).", "r²SCAN single points of the perfect crystal, in the DFT code (14 atoms): 27 s on 8 vCPUs (AMD EPYC).", "r²SCAN relaxations and single points along a slip, in the DFT code, 2 runs (14 atoms): 21 to 119 s each on 16 vCPUs (AMD EPYC).", "HSE06 single points on r²SCAN's structures, in the DFT code (14 atoms): 14 s on one H200.", "PBEsol search for the perfect crystal's volume, in the DFT code (2 atoms): 4 s on 8 vCPUs (AMD EPYC).", "PBEsol single points on r²SCAN's structures, in the DFT code (14 atoms): 17 s on 16 vCPUs (AMD EPYC).", "LDA search for the perfect crystal's volume, in the DFT code (2 atoms): 4 s on 8 vCPUs (AMD EPYC).", "LDA single points on r²SCAN's structures, in the DFT code (14 atoms): 17 s on 16 vCPUs (AMD EPYC)."]}